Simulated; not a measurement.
{"series": "Diffusion of Te along grain boundaries of Ru (hcp)", "what_changes": "the boundary", "about": "These values are gathered from the members' own records, and the series may have further members that aren't given here. A pair of members is compared in the methods that have both. The methods disagree on it if two put it in opposite orders, each by more than any stated margin, and it's otherwise too close to tell if one is within that margin. Signs are counted likewise. A percentage is null where the mean size is within the margin. Agreement between methods doesn't show that they're right.", "quantities": [{"quantity": "activation energy in the easiest direction, in eV", "methods_and_checks": ["r²SCAN forms and saddles in the DFT code, from a learned potential's search, with the other methods as single points on those structures, scaled to their own lattices. They're at 0 K, with one defect in a small periodic cell. Each activation energy counts from the lowest state in its own cell, so a boundary that binds the mover can have a higher one than the crystal and still carry more. H, B, C, N and O were made to travel only as interstitials. This sort missed its lab check, of activation energies in metals. Differences between guests in one metal were off by 0.41 eV, or 148% of their measured size. Differences between metals' self-diffusion were off by 0.50 eV, or 54% of their measured size. Most guests' measurements are of the triple product, which includes segregation, and were compared with the route's top over the guest in the perfect crystal. The median of three of our higher-energy boundaries stood for a polycrystal. Each was taken in its easiest direction, though a real polycrystal needs the harder ones too."], "members": [{"member": "(10-11)[1-210] symmetric tilt boundary", "r²SCAN": 3.42, "PBEsol": 3.66, "RPBE": 3.19}, {"member": "(11-22)[1-100] symmetric tilt boundary", "r²SCAN": 3.43, "PBEsol": 3.65, "RPBE": 3.19}, {"member": "(10-12)[1-210] symmetric tilt boundary", "r²SCAN": 3.19, "PBEsol": 3.41, "RPBE": 2.96}, {"member": "(11-21)[1-100] symmetric tilt boundary", "r²SCAN": 3.08, "PBEsol": 3.29, "RPBE": 2.88}, {"member": "Σ7 (21-30)[0001] symmetric tilt boundary", "r²SCAN": 2.95, "PBEsol": 3.17, "RPBE": 2.82}], "agreement": {"margin": 0.05, "all methods": {"on_each_member's_sign": {"agree": 5, "disagree": 0}, "on_each_pair's_order": {"agree": 9, "disagree": 0, "too_close_to_tell": 1}}, "PBEsol against r²SCAN": {"on_each_member's_sign": {"agree": 5, "disagree": 0}, "on_each_pair's_order": {"agree": 9, "disagree": 0, "too_close_to_tell": 1}, "mean_difference": 0.222, "mean_absolute_difference_as_percent_of_the_mean_size": 6.9, "mean_absolute_difference_in_changes_between_members_as_percent_of_their_mean_size": 4.6}, "RPBE against r²SCAN": {"on_each_member's_sign": {"agree": 5, "disagree": 0}, "on_each_pair's_order": {"agree": 9, "disagree": 0, "too_close_to_tell": 1}, "mean_difference": -0.206, "mean_absolute_difference_as_percent_of_the_mean_size": 6.4, "mean_absolute_difference_in_changes_between_members_as_percent_of_their_mean_size": 19.2}}}, {"quantity": "segregation energy of the lowest state, in eV (negative where it's bound)", "methods_and_checks": ["r²SCAN forms and saddles in the DFT code, from a learned potential's search, with the other methods as single points on those structures, scaled to their own lattices. They're at 0 K, with one defect in a small periodic cell. Each activation energy counts from the lowest state in its own cell, so a boundary that binds the mover can have a higher one than the crystal and still carry more. H, B, C, N and O were made to travel only as interstitials. This sort missed its lab check, of activation energies in metals. Differences between guests in one metal were off by 0.41 eV, or 148% of their measured size. Differences between metals' self-diffusion were off by 0.50 eV, or 54% of their measured size. Most guests' measurements are of the triple product, which includes segregation, and were compared with the route's top over the guest in the perfect crystal. The median of three of our higher-energy boundaries stood for a polycrystal. Each was taken in its easiest direction, though a real polycrystal needs the harder ones too."], "members": [{"member": "(10-11)[1-210] symmetric tilt boundary", "r²SCAN": -0.41, "PBEsol": -0.43, "RPBE": -0.39}, {"member": "(11-22)[1-100] symmetric tilt boundary", "r²SCAN": -0.56, "PBEsol": -0.58, "RPBE": -0.53}, {"member": "(10-12)[1-210] symmetric tilt boundary", "r²SCAN": -0.44, "PBEsol": -0.44, "RPBE": -0.41}, {"member": "(11-21)[1-100] symmetric tilt boundary", "r²SCAN": -0.68, "PBEsol": -0.7, "RPBE": -0.65}, {"member": "Σ7 (21-30)[0001] symmetric tilt boundary", "r²SCAN": -1.51, "PBEsol": -1.58, "RPBE": -1.46}], "agreement": {"margin": 0.05, "all methods": {"on_each_member's_sign": {"agree": 5, "disagree": 0}, "on_each_pair's_order": {"agree": 9, "disagree": 0, "too_close_to_tell": 1}}, "PBEsol against r²SCAN": {"on_each_member's_sign": {"agree": 5, "disagree": 0}, "on_each_pair's_order": {"agree": 9, "disagree": 0, "too_close_to_tell": 1}, "mean_difference": -0.026, "mean_absolute_difference_as_percent_of_the_mean_size": 3.6, "mean_absolute_difference_in_changes_between_members_as_percent_of_their_mean_size": 5.7}, "RPBE against r²SCAN": {"on_each_member's_sign": {"agree": 5, "disagree": 0}, "on_each_pair's_order": {"agree": 9, "disagree": 0, "too_close_to_tell": 1}, "mean_difference": 0.032, "mean_absolute_difference_as_percent_of_the_mean_size": 4.4, "mean_absolute_difference_in_changes_between_members_as_percent_of_their_mean_size": 2.5}}}, {"quantity": "activation energy in the easiest direction less the perfect crystal's, in eV", "methods_and_checks": ["r²SCAN forms and saddles in the DFT code, from a learned potential's search, with the other methods as single points on those structures, scaled to their own lattices. They're at 0 K, with one defect in a small periodic cell. Each activation energy counts from the lowest state in its own cell, so a boundary that binds the mover can have a higher one than the crystal and still carry more. H, B, C, N and O were made to travel only as interstitials. This sort missed its lab check, of activation energies in metals. Differences between guests in one metal were off by 0.41 eV, or 148% of their measured size. Differences between metals' self-diffusion were off by 0.50 eV, or 54% of their measured size. Most guests' measurements are of the triple product, which includes segregation, and were compared with the route's top over the guest in the perfect crystal. The median of three of our higher-energy boundaries stood for a polycrystal. Each was taken in its easiest direction, though a real polycrystal needs the harder ones too."], "members": [{"member": "(10-11)[1-210] symmetric tilt boundary", "r²SCAN": -1.11, "PBEsol": -1.17, "RPBE": -1.03}, {"member": "(11-22)[1-100] symmetric tilt boundary", "r²SCAN": -1.09, "PBEsol": -1.18, "RPBE": -1.03}, {"member": "(10-12)[1-210] symmetric tilt boundary", "r²SCAN": -1.33, "PBEsol": -1.42, "RPBE": -1.26}, {"member": "(11-21)[1-100] symmetric tilt boundary", "r²SCAN": -1.45, "PBEsol": -1.54, "RPBE": -1.34}, {"member": "Σ7 (21-30)[0001] symmetric tilt boundary", "r²SCAN": -1.57, "PBEsol": -1.66, "RPBE": -1.4}], "agreement": {"margin": 0.05, "all methods": {"on_each_member's_sign": {"agree": 5, "disagree": 0}, "on_each_pair's_order": {"agree": 9, "disagree": 0, "too_close_to_tell": 1}}, "PBEsol against r²SCAN": {"on_each_member's_sign": {"agree": 5, "disagree": 0}, "on_each_pair's_order": {"agree": 9, "disagree": 0, "too_close_to_tell": 1}, "mean_difference": -0.084, "mean_absolute_difference_as_percent_of_the_mean_size": 6.4, "mean_absolute_difference_in_changes_between_members_as_percent_of_their_mean_size": 4.6}, "RPBE against r²SCAN": {"on_each_member's_sign": {"agree": 5, "disagree": 0}, "on_each_pair's_order": {"agree": 9, "disagree": 0, "too_close_to_tell": 1}, "mean_difference": 0.098, "mean_absolute_difference_as_percent_of_the_mean_size": 7.5, "mean_absolute_difference_in_changes_between_members_as_percent_of_their_mean_size": 20.0}}}, {"quantity": "activation energy of that mover's dilute flux in the easiest direction less the perfect crystal's, in eV (with the segregation energy counted)", "methods_and_checks": ["r²SCAN forms and saddles in the DFT code, from a learned potential's search, with the other methods as single points on those structures, scaled to their own lattices. They're at 0 K, with one defect in a small periodic cell. Each activation energy counts from the lowest state in its own cell, so a boundary that binds the mover can have a higher one than the crystal and still carry more. H, B, C, N and O were made to travel only as interstitials. This sort missed its lab check, of activation energies in metals. Differences between guests in one metal were off by 0.41 eV, or 148% of their measured size. Differences between metals' self-diffusion were off by 0.50 eV, or 54% of their measured size. Most guests' measurements are of the triple product, which includes segregation, and were compared with the route's top over the guest in the perfect crystal. The median of three of our higher-energy boundaries stood for a polycrystal. Each was taken in its easiest direction, though a real polycrystal needs the harder ones too."], "members": [{"member": "(10-11)[1-210] symmetric tilt boundary", "r²SCAN": -1.52, "PBEsol": -1.59, "RPBE": -1.42}, {"member": "(11-22)[1-100] symmetric tilt boundary", "r²SCAN": -1.66, "PBEsol": -1.75, "RPBE": -1.56}, {"member": "(10-12)[1-210] symmetric tilt boundary", "r²SCAN": -1.77, "PBEsol": -1.86, "RPBE": -1.67}, {"member": "(11-21)[1-100] symmetric tilt boundary", "r²SCAN": -2.13, "PBEsol": -2.23, "RPBE": -1.99}, {"member": "Σ7 (21-30)[0001] symmetric tilt boundary", "r²SCAN": -3.08, "PBEsol": -3.24, "RPBE": -2.86}], "agreement": {"margin": 0.05, "all methods": {"on_each_member's_sign": {"agree": 5, "disagree": 0}, "on_each_pair's_order": {"agree": 10, "disagree": 0}}, "PBEsol against r²SCAN": {"on_each_member's_sign": {"agree": 5, "disagree": 0}, "on_each_pair's_order": {"agree": 10, "disagree": 0}, "mean_difference": -0.102, "mean_absolute_difference_as_percent_of_the_mean_size": 5.0, "mean_absolute_difference_in_changes_between_members_as_percent_of_their_mean_size": 5.3}, "RPBE against r²SCAN": {"on_each_member's_sign": {"agree": 5, "disagree": 0}, "on_each_pair's_order": {"agree": 10, "disagree": 0}, "mean_difference": 0.132, "mean_absolute_difference_as_percent_of_the_mean_size": 6.5, "mean_absolute_difference_in_changes_between_members_as_percent_of_their_mean_size": 7.8}}}]}